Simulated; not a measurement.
{"material": "Cmcm La₃TaO₇(001) on Fd-3m La₂Zr₂O₇(110)", "family": "junctions of semiconductors and insulators", "design": {"substrate": "La2Zr2O7", "film": "La3TaO7", "fit": 1}, "method": "One abrupt interface between two stoichiometric slabs in vacuum, at 0 K, with the film strained to the substrate. Indices are on the axes of each space group's standard setting. Each crystal was relaxed beforehand in r²SCAN+rVV10 in VASP. The learned potential PET-MAD ranked its faces and endings, and with D3 chose the arrangement, and but for magnetic metals and some other magnets set the film's thinning and inner displacements and each slab's far face, which DFT holds as they are. r²SCAN+rVV10 in our DFT code (PAW, 480 eV, dipole correction) relaxed up to 6 Å on each side of the interface, and the same atoms of each slab alone, for up to three pairs of endings. The values are those of the pair with the highest work of separation less the cost of its two cuts, which is the potential's less what the bare slabs gain in DFT. That pair's bare film is then compared, by its shape, with a table, made once beforehand, of the substrates that this library's calculations relaxed for the same cut of its face. Here the most like of them lies clearly above the lowest in a cell that tiles this one, of those with no more paired anions. So the film is also started from that lowest slab, strained to fit, and relaxed and run in the same way as the search's. It ends 0.15 J/m² lower, so the work of separation, the film's bare levels and the dipole are that film's. The field that carries the film's band edges to the interface in the joined cell is still fitted with the search's own film. Band edges are those of the unstrained bulk crystals in HSE06, plus any spin–orbit shift, lined up by the atoms' potentials in each slab's middle, and followed to the interface along any field there. The spin–orbit shifts of La₂Zr₂O₇ and La₃TaO₇ are from r²SCAN in VASP.", "check_against_measurements": {"summary": "The valence offsets were compared with published measurements on 103 pairs, whatever face was measured, and the conduction offsets on 40, many of them derived from measured gaps. They were 0.91 and 0.93 eV off (root mean square). Half of the valence offsets were within 0.38 eV, but 19 missed by over 1 eV, and the worst by 3.9 eV. Sorted afterwards, those with a face that is said to be made neutral by a partly filled plane, or with a warning of a field, did no better than predicting no change, and those with a gap of over 6 eV were about 1.2 eV off. The work and the dipole are unchecked. About a fifth of the library was added after this comparison: most of its magnets, ordered alloys and semimetals, every crystal of over 24 atoms, and those with Pr, Nd or a noble gas.", "properties": {"valence offset": {"bar": "missed, with a mean error in a change of 0.92 eV, against a bar of 0.35 and 1.76 for predicting no change", "least_change_taken_as_resolved": "0.95 eV"}, "conduction offset": {"bar": "missed, with a mean error in a change of 0.70 eV, against a bar of 0.35 and 1.42 for predicting no change", "least_change_taken_as_resolved": "0.95 eV"}}}, "known_limit": "Our DFT code often warns that a k-mesh, which is shifted off Γ, lacks the crystal's symmetry. For 107 bulk crystals with that warning, the HSE06 gaps were within 0.1 eV of VASP's. Its effect on the slabs is untested.", "warnings": ["Nothing tests how far the two crystals would react in time, or whether this interface could be grown. Other faces, endings or oxygen contents can give very different values."], "caution": "Some of these results are doubtful; see the notes after them.", "substrate": {"formula": "La2Zr2O7", "space_group": "Fd-3m", "lattice_lengths_A": [10.784, 10.784, 10.784], "face": "(110)", "cells_in_the_ending": 1, "outer_planes_before_relaxing": "O₂, LaZr at 0.3 Å, O₂ at 0.7 Å, La₂Zr₂O₆ at 2.2 Å (the cut goes through a plane of O₄, and leaves it partly filled, with O₂)", "on_the_relaxed_bare_face": "each element's outermost atom lies at a depth of 0.0 Å for O, 0.2 Å for La and 0.3 Å for Zr", "hse06_gap_eV": 5.55, "r2scan_rvv10_gap_without_spin_orbit_coupling_eV": 4.49, "spin_orbit_coupling_included": true, "bare_ionisation_energy_eV": 6.64, "bare_electron_affinity_eV": 1.1}, "film": {"formula": "La3TaO7", "space_group": "Cmcm", "lattice_lengths_A": [11.17, 7.529, 7.749], "face": "(001)", "cells_in_the_ending": 1, "outer_planes_before_relaxing": "LaTaO₂, O₂ at 0.5 Å, La₂O₃ at 2.2 Å", "on_the_relaxed_bare_face": "each element's outermost atom lies at a depth of 0.0 Å for O, 0.4 Å for La and 0.8 Å for Ta", "note": "The lattice lengths are the unstrained crystal's, and the bare levels the strained film's.", "hse06_gap_eV": 4.93, "r2scan_rvv10_gap_without_spin_orbit_coupling_eV": 3.94, "spin_orbit_coupling_included": true, "bare_ionisation_energy_eV": 5.66, "bare_electron_affinity_eV": 0.73}, "fit": "2 cells of La₃TaO₇(001) on 1 of La₂Zr₂O₇(110), with [010] along [1-10], in 82.2 Å² and 220 atoms; the film is strained by +1.3% and −3.5% in the plane and +1.4% along its normal", "values": {"valence_offset_eV": 0.57, "conduction_offset_eV": -0.05, "work_of_separation_J_per_m2": 1.58, "shortest_distance_across_A": 1.94, "interface_dipole_eV": -0.42, "alignment": "between types I and II, as the two conduction edges are nearly level"}, "standard_errors": {}, "definitions": {"valence_offset_eV": "The film's valence edge less the substrate's.", "conduction_offset_eV": "The film's conduction edge less the substrate's.", "work_of_separation_J_per_m2": "The energy to part the interface into two relaxed slabs, with the film still strained.", "shortest_distance_across_A": "The shortest distance between an atom of the substrate and one of the film.", "interface_dipole_eV": "How far joining raises the film's levels against the substrate's, from where a common vacuum level puts them."}, "search": ["the learned potential PET-MAD, with D3's dispersion, relaxed 32 placings of 2 pairs of endings, and has a work of separation of 1.72 J/m² for this one, against its own bare slabs", "La₂Zr₂O₇ ends, before relaxing and in one cell of its face, in O₂, LaZr at 0.3 Å, O₂ at 0.7 Å, La₂Zr₂O₆ at 2.2 Å (the cut goes through a plane of O₄, and leaves it partly filled, with O₂)", "La₃TaO₇ ends, before relaxing and in one cell of its face, in LaTaO₂, O₂ at 0.5 Å, La₂O₃ at 2.2 Å"], "other_endings": ["with La₃TaO₇ ending in La₂O₃, LaTaO₂ at 1.8 Å, O₂ at 2.2 Å, the search's own cells rank 0.41 J/m² behind in the same DFT, and that pair was taken no further"], "bonding": "shortest distance across 1.94 Å (Ta–O, the film's atom first); contacts within 1.17 times their covalent radii and 0.7 Å of both atoms' shortest: Ta–O 2.4 per nm² at 1.94–2.04 Å, O–Zr 2.4 per nm² at 2.04–2.12 Å, O–La 2.4 per nm² at 2.36–2.52 Å, La–O 2.4 per nm² at 2.47–2.49 Å", "structure": {"cell_A": [[7.625, 0.0, 0.0], [0.0, 10.784, 0.0], [0.0, 0.0, 51.84]], "symbols": "O O La Zr O O La La Zr Zr O O O O O O O O O O La La Zr Zr O O O O La La Zr Zr O O O O O O O O O O La La Zr Zr O O O O La La Zr Zr O O O O O O O O O O La La Zr Zr O O O O La La Zr Zr O O O O O O O O O O La La Zr Zr O O O O La La Zr Zr O O O O O O O O La Zr O O La La O O O O O La Ta O O La La O O O O O La Ta O O La La O O O O O La Ta O O La La O O O O O La Ta O O La La O O O O O La Ta O O La La O O O O O La Ta O O La La O O O O O La Ta O O La La O O O O O La Ta O O La La O O O O O La Ta O O La La O O O O O La Ta O O", "substrate_atoms": 110, "positions_from_the_learned_potential_A": [[5.93, 8.13, 6.63], [1.7, 8.14, 6.62], [3.81, 9.62, 6.85], [7.62, 9.26, 6.94], [1.49, 0.01, 7.17], [6.13, 0.01, 7.17], [1.93, 6.74, 8.63], [5.7, 6.74, 8.62], [1.81, 1.2, 8.79], [5.82, 1.2, 8.79], [3.81, 8.34, 8.66], [0.0, 5.55, 8.77], [0.0, 2.13, 8.71], [3.81, 0.68, 8.49], [0.0, 8.57, 8.78], [3.81, 5.23, 8.7], [1.6, 10.75, 10.31], [2.25, 2.71, 10.16], [5.37, 2.71, 10.16], [6.03, 10.75, 10.31], [7.62, 4.05, 10.47], [3.81, 9.31, 10.7], [7.62, 9.36, 10.69], [3.81, 4.12, 10.47], [6.03, 8.11, 10.95], [5.38, 5.39, 10.98], [2.24, 5.39, 10.97], [1.6, 8.11, 10.95], [5.72, 1.35, 12.51], [1.91, 1.35, 12.51], [5.72, 6.74, 12.51], [1.91, 6.74, 12.51], [0.0, 2.7, 12.51], [3.81, 0.0, 12.51], [3.81, 7.63, 12.51], [0.0, 5.85, 12.51], [3.81, 3.16, 12.51], [0.0, 10.32, 12.51], [5.39, 5.39, 14.09], [6.05, 8.09, 14.09], [1.58, 8.09, 14.09], [2.23, 5.39, 14.09], [3.81, 9.44, 14.42], [0.0, 4.04, 14.42], [3.81, 4.04, 14.42], [0.0, 9.44, 14.42], [2.23, 2.7, 14.74], [1.58, 0.0, 14.74], [6.05, 0.0, 14.74], [5.39, 2.7, 14.74], [1.91, 6.74, 16.32], [5.72, 6.74, 16.32], [1.91, 1.35, 16.32], [5.72, 1.35, 16.32], [3.81, 8.09, 16.32], [0.0, 5.39, 16.32], [0.0, 2.23, 16.32], [3.81, 0.46, 16.32], [0.0, 8.55, 16.32], [3.81, 4.93, 16.32], [1.58, 0.0, 17.9], [2.23, 2.7, 17.9], [5.39, 2.7, 17.9], [6.05, 0.0, 17.9], [0.0, 4.04, 18.23], [3.81, 9.44, 18.23], [0.0, 9.44, 18.23], [3.81, 4.04, 18.23], [6.05, 8.09, 18.56], [5.39, 5.39, 18.56], [2.23, 5.39, 18.56], [1.58, 8.09, 18.56], [5.72, 1.35, 20.14], [1.91, 1.35, 20.14], [5.72, 6.74, 20.14], [1.91, 6.74, 20.14], [0.0, 2.7, 20.14], [3.81, 0.0, 20.14], [3.81, 7.63, 20.14], [0.0, 5.85, 20.14], [3.81, 3.16, 20.14], [0.0, 10.32, 20.14], [5.35, 5.32, 21.66], [6.18, 8.01, 21.84], [1.5, 8.03, 21.84], [2.25, 5.35, 21.66], [3.82, 9.38, 22.02], [7.59, 4.03, 22.15], [3.81, 4.0, 22.1], [0.02, 9.48, 21.99], [2.18, 2.65, 22.43], [1.74, 10.74, 22.1], [5.92, 10.71, 22.1], [5.35, 2.61, 22.5], [1.99, 6.62, 23.83], [5.55, 6.5, 23.96], [1.74, 1.19, 23.73], [5.87, 1.02, 23.76], [3.82, 8.14, 23.99], [0.0, 5.56, 23.83], [7.58, 2.18, 23.9], [3.83, 0.39, 23.76], [0.05, 10.28, 24.01], [3.73, 5.05, 23.9], [2.29, 1.2, 25.7], [5.77, 0.28, 25.75], [3.69, 9.79, 25.82], [7.47, 9.64, 26.08], [6.17, 7.99, 25.79], [1.54, 8.56, 25.77], [4.33, 4.86, 45.16], [4.33, 9.43, 45.16], [5.38, 7.15, 45.22], [6.03, 0.15, 45.17], [6.02, 3.36, 45.17], [7.39, 8.5, 43.58], [7.38, 5.79, 43.58], [5.7, 1.75, 43.39], [5.94, 7.15, 43.36], [4.58, 5.74, 43.04], [4.58, 8.55, 43.04], [7.44, 9.6, 41.34], [7.44, 4.69, 41.34], [6.37, 7.15, 41.35], [5.7, 3.15, 41.37], [5.7, 0.36, 41.36], [4.49, 5.78, 39.65], [4.46, 8.49, 39.65], [5.89, 1.75, 39.4], [5.89, 7.15, 39.4], [7.29, 8.51, 39.15], [7.33, 5.8, 39.16], [4.33, 4.7, 37.44], [4.33, 9.6, 37.44], [5.45, 7.15, 37.44], [6.07, 0.36, 37.44], [6.06, 3.16, 37.44], [7.29, 8.51, 35.72], [7.33, 5.8, 35.72], [5.89, 1.75, 35.48], [5.89, 7.15, 35.47], [4.49, 5.78, 35.23], [4.46, 8.5, 35.23], [7.46, 9.6, 33.51], [7.46, 4.69, 33.51], [6.34, 7.15, 33.51], [5.71, 3.15, 33.51], [5.72, 0.35, 33.51], [4.48, 5.75, 31.75], [4.34, 8.42, 31.81], [5.76, 1.76, 31.53], [5.89, 7.14, 31.52], [7.0, 8.7, 31.25], [7.39, 5.91, 31.32], [4.3, 4.64, 29.45], [4.31, 9.59, 29.65], [5.45, 7.05, 29.56], [5.98, 0.46, 29.47], [6.1, 3.22, 29.63], [7.34, 8.64, 27.96], [7.45, 5.99, 27.88], [6.12, 1.9, 27.61], [5.89, 7.1, 27.59], [4.81, 5.66, 27.15], [4.23, 8.33, 27.61], [0.52, 10.25, 45.16], [0.52, 4.04, 45.16], [1.57, 1.76, 45.22], [2.21, 5.54, 45.17], [2.21, 8.76, 45.17], [3.57, 3.11, 43.58], [3.57, 0.4, 43.58], [1.89, 7.14, 43.39], [2.13, 1.76, 43.36], [0.77, 0.35, 43.04], [0.77, 3.16, 43.04], [3.62, 4.21, 41.34], [3.62, 10.08, 41.34], [2.56, 1.76, 41.35], [1.89, 8.54, 41.37], [1.89, 5.75, 41.36], [0.68, 0.39, 39.65], [0.64, 3.1, 39.65], [2.08, 7.15, 39.4], [2.08, 1.75, 39.4], [3.48, 3.12, 39.15], [3.51, 0.41, 39.16], [0.51, 10.09, 37.44], [0.52, 4.2, 37.44], [1.63, 1.75, 37.44], [2.26, 5.75, 37.44], [2.25, 8.55, 37.44], [3.48, 3.12, 35.72], [3.51, 0.41, 35.72], [2.08, 7.15, 35.48], [2.08, 1.76, 35.47], [0.67, 0.39, 35.23], [0.65, 3.1, 35.23], [3.65, 4.21, 33.51], [3.64, 10.09, 33.51], [2.53, 1.76, 33.51], [1.9, 8.54, 33.51], [1.91, 5.74, 33.51], [0.67, 0.46, 31.83], [0.8, 3.24, 31.81], [2.24, 7.09, 31.62], [2.08, 1.79, 31.52], [3.59, 3.09, 31.28], [3.54, 0.42, 31.33], [0.51, 10.2, 29.63], [0.52, 4.25, 29.56], [1.62, 1.77, 29.62], [2.3, 5.74, 29.56], [2.14, 8.54, 29.76], [3.67, 2.76, 27.84], [2.95, 0.01, 28.03], [1.84, 7.28, 27.86], [2.13, 1.72, 27.56], [0.35, 0.36, 27.36], [0.66, 2.98, 27.5]], "relaxed_positions_A": [[5.93, 8.13, 6.63], [1.7, 8.14, 6.62], [3.81, 9.62, 6.85], [7.62, 9.26, 6.94], [1.49, 0.01, 7.17], [6.13, 0.01, 7.17], [1.93, 6.74, 8.63], [5.7, 6.74, 8.62], [1.81, 1.2, 8.79], [5.82, 1.2, 8.79], [3.81, 8.34, 8.66], [0.0, 5.55, 8.77], [0.0, 2.13, 8.71], [3.81, 0.68, 8.49], [0.0, 8.57, 8.78], [3.81, 5.23, 8.7], [1.6, 10.75, 10.31], [2.25, 2.71, 10.16], [5.37, 2.71, 10.16], [6.03, 10.75, 10.31], [7.62, 4.05, 10.47], [3.81, 9.31, 10.7], [7.62, 9.36, 10.69], [3.81, 4.12, 10.47], [6.03, 8.11, 10.95], [5.38, 5.39, 10.98], [2.24, 5.39, 10.97], [1.6, 8.11, 10.95], [5.72, 1.35, 12.51], [1.91, 1.35, 12.51], [5.72, 6.74, 12.51], [1.91, 6.74, 12.51], [0.0, 2.7, 12.51], [3.81, 0.0, 12.51], [3.81, 7.63, 12.51], [0.0, 5.85, 12.51], [3.81, 3.16, 12.51], [0.0, 10.32, 12.51], [5.39, 5.39, 14.09], [6.05, 8.09, 14.09], [1.58, 8.09, 14.09], [2.23, 5.39, 14.09], [3.81, 9.44, 14.42], [0.0, 4.04, 14.42], [3.81, 4.04, 14.42], [0.0, 9.44, 14.42], [2.23, 2.7, 14.74], [1.58, 0.0, 14.74], [6.05, 0.0, 14.74], [5.39, 2.7, 14.74], [1.91, 6.74, 16.32], [5.72, 6.74, 16.32], [1.91, 1.35, 16.32], [5.72, 1.35, 16.32], [3.81, 8.09, 16.32], [0.0, 5.39, 16.32], [0.0, 2.23, 16.32], [3.81, 0.46, 16.32], [0.0, 8.55, 16.32], [3.81, 4.93, 16.32], [1.58, 0.0, 17.9], [2.23, 2.7, 17.9], [5.39, 2.7, 17.9], [6.05, 0.0, 17.9], [0.0, 4.04, 18.23], [3.81, 9.44, 18.23], [0.0, 9.44, 18.23], [3.81, 4.04, 18.23], [6.05, 8.09, 18.56], [5.39, 5.39, 18.56], [2.23, 5.39, 18.56], [1.58, 8.09, 18.56], [5.72, 1.35, 20.14], [1.91, 1.35, 20.14], [5.72, 6.74, 20.14], [1.91, 6.74, 20.14], [0.0, 2.7, 20.14], [3.81, 0.0, 20.14], [3.81, 7.63, 20.14], [0.0, 5.85, 20.14], [3.81, 3.16, 20.14], [0.0, 10.32, 20.14], [5.35, 5.32, 21.66], [6.17, 8.02, 21.84], [1.5, 8.03, 21.84], [2.25, 5.35, 21.66], [3.82, 9.38, 22.03], [7.59, 4.03, 22.16], [3.81, 4.01, 22.11], [0.02, 9.49, 21.99], [2.18, 2.65, 22.43], [1.73, 10.75, 22.1], [5.93, 10.72, 22.1], [5.35, 2.61, 22.5], [1.98, 6.63, 23.84], [5.55, 6.51, 23.98], [1.74, 1.19, 23.73], [5.87, 1.02, 23.76], [3.81, 8.13, 23.98], [-0.01, 5.56, 23.83], [7.58, 2.18, 23.89], [3.84, 0.38, 23.76], [0.05, 10.27, 24.01], [3.72, 5.05, 23.91], [2.31, 1.23, 25.7], [5.78, 0.28, 25.76], [3.7, 9.79, 25.83], [7.47, 9.63, 26.09], [6.17, 7.99, 25.79], [1.55, 8.55, 25.78], [4.33, 4.86, 45.18], [4.33, 9.43, 45.18], [5.38, 7.15, 45.24], [6.03, 0.15, 45.19], [6.02, 3.37, 45.19], [7.39, 8.5, 43.6], [7.38, 5.79, 43.6], [5.7, 1.75, 43.4], [5.94, 7.15, 43.38], [4.58, 5.74, 43.06], [4.58, 8.56, 43.05], [7.44, 9.61, 41.36], [7.43, 4.69, 41.35], [6.37, 7.15, 41.37], [5.7, 3.15, 41.38], [5.7, 0.36, 41.38], [4.49, 5.78, 39.67], [4.46, 8.49, 39.67], [5.89, 1.76, 39.42], [5.89, 7.15, 39.42], [7.29, 8.52, 39.17], [7.33, 5.8, 39.18], [4.33, 4.7, 37.46], [4.33, 9.6, 37.46], [5.45, 7.15, 37.46], [6.07, 0.36, 37.46], [6.06, 3.16, 37.46], [7.29, 8.51, 35.74], [7.33, 5.8, 35.74], [5.89, 1.75, 35.49], [5.89, 7.15, 35.49], [4.49, 5.79, 35.24], [4.46, 8.5, 35.25], [7.46, 9.6, 33.53], [7.46, 4.7, 33.53], [6.34, 7.15, 33.53], [5.71, 3.15, 33.53], [5.72, 0.35, 33.53], [4.48, 5.74, 31.76], [4.34, 8.41, 31.82], [5.76, 1.76, 31.55], [5.89, 7.13, 31.54], [6.98, 8.72, 31.26], [7.39, 5.9, 31.33], [4.31, 4.65, 29.46], [4.33, 9.58, 29.67], [5.45, 7.04, 29.57], [5.99, 0.47, 29.47], [6.1, 3.22, 29.63], [7.33, 8.65, 27.96], [7.46, 6.0, 27.88], [6.12, 1.89, 27.64], [5.89, 7.1, 27.61], [4.79, 5.69, 27.16], [4.23, 8.34, 27.62], [0.52, 10.25, 45.18], [0.52, 4.04, 45.18], [1.57, 1.76, 45.24], [2.21, 5.54, 45.19], [2.21, 8.76, 45.19], [3.57, 3.11, 43.6], [3.57, 0.4, 43.6], [1.89, 7.14, 43.4], [2.13, 1.76, 43.38], [0.77, 0.35, 43.06], [0.77, 3.16, 43.05], [3.62, 4.21, 41.36], [3.62, 10.08, 41.35], [2.56, 1.76, 41.37], [1.89, 8.54, 41.38], [1.89, 5.76, 41.38], [0.68, 0.39, 39.67], [0.64, 3.1, 39.67], [2.08, 7.15, 39.42], [2.08, 1.76, 39.42], [3.48, 3.12, 39.17], [3.51, 0.41, 39.18], [0.51, 10.09, 37.46], [0.52, 4.21, 37.46], [1.63, 1.76, 37.46], [2.26, 5.75, 37.46], [2.25, 8.55, 37.46], [3.48, 3.12, 35.74], [3.51, 0.41, 35.74], [2.08, 7.15, 35.49], [2.08, 1.76, 35.49], [0.67, 0.39, 35.24], [0.64, 3.1, 35.25], [3.65, 4.21, 33.53], [3.64, 10.09, 33.53], [2.53, 1.76, 33.53], [1.9, 8.54, 33.53], [1.91, 5.74, 33.53], [0.68, 0.45, 31.84], [0.79, 3.23, 31.82], [2.24, 7.09, 31.63], [2.08, 1.8, 31.54], [3.59, 3.09, 31.29], [3.54, 0.42, 31.34], [0.52, 10.2, 29.64], [0.52, 4.25, 29.57], [1.62, 1.77, 29.62], [2.3, 5.73, 29.56], [2.15, 8.53, 29.76], [3.66, 2.79, 27.82], [2.99, 0.02, 28.02], [1.86, 7.28, 27.87], [2.14, 1.72, 27.57], [0.37, 0.36, 27.36], [0.66, 2.98, 27.5]], "largest_force_eV_per_A": 0.061}, "notes_on_the_results": {"warnings": ["La₂Zr₂O₇'s bare levels, and so the dipole, are those of its partly filled plane, and may be far from a real surface's. So may the line-up, where the crystals hardly bond.", "The joined cell has rearranged, moving an atom of O in La₂Zr₂O₇ by 1.7 Å, and another search could end elsewhere.", "The crystals have begun to react or mix, and the values include that. These atoms have lost at least half of their shortest bonds to their own crystal, and are bonded to the other: 1 O of La₂Zr₂O₇ (from Zr to Ta).", "Alone, the slab of La₃TaO₇ has rearranged, moving an atom of O by 2.6 Å. Its bare levels are that slab's, and the work is measured against it.", "The joined cell is the search's own, and wasn't started again from the lower bare film, so it may not be the lowest. A lower one would have a higher work, and could have another line-up and dipole.", "The comparison with measurements had each search's own bare slabs and joined cell, so it doesn't test a work that is found this way."]}, "run_times": ["structure search with the learned potential PET-MAD and D3 (220 atoms): 698 s on 16 vCPUs (AMD EPYC).", "r²SCAN+rVV10 potentials and edges of a bulk crystal in our DFT code, 2 runs (22 atoms): 7 to 9 s each on 16 vCPUs (AMD EPYC).", "HSE06 band edges of a bulk crystal in our DFT code, 2 runs (22 atoms): 7 to 13 s each on 60 vCPUs (AMD EPYC).", "r²SCAN+rVV10 relaxation of a slab in our DFT code, 5 runs (110 to 220 atoms): 88 to 644 s each on 16 vCPUs (Intel Xeon).", "r²SCAN+rVV10 single point of a slab in our DFT code, 5 runs (110 to 220 atoms): 79 to 318 s each on 16 vCPUs (AMD EPYC, Intel Xeon).", "r²SCAN+rVV10 relaxation of the film that starts from the table's slab in our DFT code (110 atoms): 155 s on 16 vCPUs (Intel Xeon).", "r²SCAN+rVV10 single point of the film that starts from the table's slab in our DFT code (110 atoms): 90 s on 16 vCPUs (Intel Xeon).", "HSE06 band edges of La₂Zr₂O₇, at listed points and over the zone, in our DFT code (22 atoms): 28 s on 16 vCPUs (AMD EPYC).", "HSE06 band edges of La₃TaO₇, at listed points and over the zone, in our DFT code (22 atoms): 24 s on 16 vCPUs (AMD EPYC)."]}